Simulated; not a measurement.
{"formula": "AlSe", "space_group": "P6_3mc", "property": "dielectric response", "method": {"name": "r²SCAN perturbation theory for the field, and r²SCAN+rVV10 finite displacements for the vibrations, at 0 K", "program": "dft", "known_error": "In our tests against measurements, in r²SCAN, electronic permittivities of main-group and closed-shell compounds were typically 4% too high (65 crystals), and static ones under 20 were 4% off (85, mostly measured at room temperature)."}, "notes": ["In our tests on crystals that have gaps under 1.5 eV and no Pb or Bi, the electronic permittivity was up to 40% off.", "The indices and the reflectance, at normal incidence, hold well below the gap and above the vibrations, and the polarisability is by Clausius and Mossotti's relation. A single permittivity is a mean over directions, and the single index and the reflectance follow from the mean electronic permittivity. The principal indices are listed lowest first, and the birefringence is their spread.", "Tensors have x along a and y in the plane of a and b, and a Born tensor is that of the atom at its site's listed position, with a row for each direction of the field. An element's sites are numbered in the structure's order.", "The listed frequencies are harmonic, at Γ and transverse, with each degenerate set given once. Stability away from Γ wasn't calculated.", "The static permittivity is for a cell that keeps its shape, so it leaves out any part from a piezoelectric strain.", "The remaining notes are on the crystal's structure and ground state.", "The gap in r²SCAN+rVV10 is typically 20 to 30% too narrow, by our tests."], "caution": "Some of these results are doubtful; see the notes after them.", "values": {"static_permittivity": 7.65, "electronic_permittivity": 5.92, "ionic_permittivity": 1.73, "refractive_index": 2.43, "principal_refractive_indices": [2.217, 2.533, 2.533], "birefringence": 0.316, "reflectance_below_the_gap": 0.174, "electronic_polarisability_Å3_per_formula_unit": 7.42, "static_permittivity_tensor": [[8.81, 0, 0], [0, 8.81, 0], [0, 0, 5.33]], "electronic_permittivity_tensor": [[6.42, 0, 0], [0, 6.42, 0], [0, 0, 4.92]], "born_charges_e": [{"site": "Al1", "mean": 1.7, "tensor": [[2.09, 0, 0], [0, 2.09, 0], [0, 0, 0.93]]}, {"site": "Al2", "mean": 1.7, "tensor": [[2.08, 0, 0], [0, 2.08, 0], [0, 0, 0.94]]}, {"site": "Al3", "mean": 1.7, "tensor": [[2.08, 0, 0], [0, 2.08, 0], [0, 0, 0.94]]}, {"site": "Al4", "mean": 1.7, "tensor": [[2.09, 0, 0], [0, 2.09, 0], [0, 0, 0.92]]}, {"site": "Se1", "mean": -1.7, "tensor": [[-2.09, 0, 0], [0, -2.09, 0], [0, 0, -0.94]]}, {"site": "Se2", "mean": -1.7, "tensor": [[-2.09, 0, 0], [0, -2.09, 0], [0, 0, -0.92]]}, {"site": "Se3", "mean": -1.7, "tensor": [[-2.08, 0, 0], [0, -2.08, 0], [0, 0, -0.94]]}, {"site": "Se4", "mean": -1.71, "tensor": [[-2.09, 0, 0], [0, -2.09, 0], [0, 0, -0.93]]}], "infrared_active_frequencies_cm-1": [21, 41, 63, 66, 129, 135, 298, 298, 301, 301, 321, 333, 461, 461], "permittivity_that_each_adds": [0.0, 0.0, 0.0, 0.0, 0.0, 0.0, 1.26, 0.33, 0.0, 0.0, 0.14, 0.0, 0.0, 0.0], "other_optical_frequencies_cm-1": [14, 14, 28, 29, 64, 64, 132, 132, 298, 298, 301, 301, 333, 334, 461, 461], "highest_polar_longitudinal_frequency_cm-1": 461}, "structure": {"cell": {"a": 3.746, "c": 32.928}, "sites": [["Al", "2a", 0, 0, 0], ["Al", "2a", 0, 0, 0.0783], ["Al", "2b", "1/3", "2/3", 0.2503], ["Al", "2b", "1/3", "2/3", 0.3286], ["Se", "2a", 0, 0, 0.2155], ["Se", "2a", 0, 0, 0.3634], ["Se", "2b", "1/3", "2/3", 0.1131], ["Se", "2b", "1/3", "2/3", 0.9652]], "relaxed_in": "r²SCAN+rVV10", "starting_structure": "a guess, made by putting other elements into another crystal's structure, and relaxing or resizing it with learned potentials"}, "ground_state": {"method": "r²SCAN+rVV10", "program": "dft", "energy_above_hull_meV_per_atom": 11, "magnetic_order": "none"}, "notes_on_the_results": {"notes": ["Of the 1.73 that the ions add to the mean permittivity, 1.26 comes from the vibration at 298 cm⁻¹ (kinetic energy 75% Al and 25% Se) and 0.33 from that at 298 cm⁻¹ (74% Al and 26% Se). The polar vibrations' mean frequency, weighted by what each adds and taken over inverse squares, is 300 cm⁻¹. That leaves out those under 298 cm⁻¹, which together add under 0.01.", "The lowest optical vibration's kinetic energy is 74% Se and 26% Al, and the highest one's 94% Al.", "The lowest frequency is too near zero to tell whether the crystal would distort, since for such a vibration a real one under 20 cm⁻¹ can't be told from an imaginary one.", "The remaining notes are on the crystal's structure and ground state.", "The crystal's relaxation moved far from the starting structure."]}, "run_times": {"this_property": ["r²SCAN+rVV10 finite-difference Γ-point phonons with their ground state (16 atoms, 49 k-points): 98 s on 16 vCPUs (Intel Xeon).", "r²SCAN DFPT permittivity and Born charges with their ground state (16 atoms, 49 k-points, further k-points of its own for the field's response): 58 s on 16 vCPUs (Intel Xeon).", "Together these used 42 vCPU-minutes."]}}